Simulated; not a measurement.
{"formula": "Ag3Po2Cl2", "space_group": "C2/m", "property": "Bader charges", "method": {"name": "r²SCAN+rVV10, with Bader's analysis of the density", "program": "our DFT code", "known_error": "In our tests on over 100 crystals, our DFT code's and VASP's mean charges of an element differed by 0.01 e in the median, and by about 0.3 e at most, in perchlorates, where our DFT code's match a calculation with all the electrons."}, "notes": ["Sites are numbered by element in the order of the structure's list, and are given only where an element's atoms differ by 0.05 e or more.", "A Bader charge is not an oxidation state: in a salt it's usually smaller, and in an alloy it also counts how the atoms share the space.", "Our own script averages the atoms' charges, and gives any maximum of the density on a bond between two like atoms of a non-metal or metalloid to those atoms.", "Electrons between the atoms, as in an electride, count as an atom's unless the density has a maximum there.", "The values leave out spin–orbit coupling.", "The remaining notes are on the crystal's structure and ground state.", "Nearly all the compounds of Po from which the hull is built are copies of like elements' compounds, so a missing competing phase is likelier than usual."], "values": {"mean_charges_e": {"Ag": 0.39, "Po": 0.02, "Cl": -0.61}, "charges_of_unlike_sites_e": {"Ag1": 0.49, "Ag2": 0.34}, "mean_basin_volumes_Å3": {"Ag": 19.6, "Po": 35.5, "Cl": 24.0}}, "structure": {"cell": {"a": 12.96, "b": 4.038, "c": 7.51, "beta": 115.22}, "sites": [["Ag", "2a", 0, 0, 0], ["Ag", "4i", 0.273, 0, 0.2558], ["Po", "4i", 0.1027, 0, 0.4577], ["Cl", "4i", 0.3599, 0, 0.9921]], "relaxed_in": "r²SCAN+rVV10", "starting_structure": "a guess, made by putting other elements into another crystal's structure, with its cell estimated from like compounds, by learned potentials and a fit to DFT's volumes"}, "ground_state": {"method": "r²SCAN+rVV10", "program": "our DFT code", "energy_above_hull_meV_per_atom": 69, "magnetic_order": "none"}, "notes_on_the_results": {"notes": ["The remaining notes are on the crystal's structure and ground state.", "Spin–orbit coupling takes the ground state's density of states at the Fermi level from 0.44 to 0.32 per eV per atom."]}, "run_times": {"this_property": ["Our DFT code, r²SCAN+rVV10 single point with Bader charges (7 atoms, 525 k-points): 18 s on 16 vCPUs (Intel Xeon)."]}}